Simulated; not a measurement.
{"subject": "a clean grain boundary", "material": "TaN (WC type)", "boundary": "Σ7 (41-50) twin boundary", "method": "Plane-wave PAW DFT in our DFT code, at 0 K, without vibrations or spin–orbit coupling. The cell is a periodic bicrystal of 88 atoms, with two equivalent boundaries about 12 Å apart. r²SCAN relaxed its atoms (to 0.01 eV/Å, from a shaken start in place of the program's test for saddles) and its third vector, with the other two held at r²SCAN's bulk lattice. The boundary's energy is the bicrystal's excess over the perfect crystal, on the same k-points in the plane. The work of separation is the energy to part one boundary into two faces in 2 times its repeat, so it has no plastic work and no larger reconstruction. The faces are as the cut leaves them, and may keep part of the boundary. They may also be rough, or rebuild within that repeat as they relax. r²SCAN relaxed the faces on a coarser mesh, and their energy is on one as fine as the bicrystal's. The values in PBEsol and RPBE are single points on r²SCAN's structures, scaled evenly to each method's own bulk volume. The bicrystal's mesh has 96 k-points, a Gaussian smearing of 0.15 eV is extrapolated to none, and the smooth cutoff's middle is 510 eV in r²SCAN, 480 eV in PBEsol and 480 eV in RPBE. The search for lower electronic states was on for these energies.", "search": "Potentials only proposed the structures. 4,540 trials, many with annealing, varied the grains' slide and the boundary's number of atoms, in repeats of up to 2 coincidence cells, at the crystal's own composition. Most ran on the learned potential NEP89, and the learned potential PET-MAD ranked the best. The first two searches, which were independent, did not end on the same energy. r²SCAN relaxed 3 candidates, and this is the lowest that ended soundly, or the simplest within 0.003 J/m² plus 0.7% of it. The cut is the weakest that the potential found in 744 trials, in the boundary's own repeat and a larger one. It tried flat and wavy cuts, and others from annealing which side each atom goes to, on a fitted count of broken bonds.", "lab_check": "Our energies of conducting compounds' boundaries have no lab check, as we found no usable measurement.", "our_tests": "These are of samples from all our crystals. Of 62 boundaries searched again, about three times as long and from other seeds, 4 fell by 3 to 5% in energy and no other by over 1%. In 30, grains 1.7 times as thick changed the energy by 1.3% on average (at most 6.5%), and the excess volume by 0.03 Å (10% of its mean). Relaxing 13 again, with no symmetry and the program's own tolerances and test for saddles, left 12 within 0.5%, while one grain of the other transformed. On six, VASP's r²SCAN was within 3% of our DFT code's in the work of separation, and in the energy within 4%, or 0.003 J/m² for a twin of 0.02.", "doubts": ["Its work of separation is an upper bound, as a larger repeat or a further search may find a weaker cut.", "Some of these results are doubtful; see the notes after them."], "geometry": {"relation": "The upper grain is the lower one turned by 180° about the boundary's normal.", "disorientation_deg": 21.8, "lower_grain's_directions": {"x": "[0001]", "y": "[2-310]"}, "r²SCAN_lattice_constants_A": [2.937, 2.937, 2.885], "in_series": ["twins by 180° on planes through [0001], at 38.2° (twice the plane's angle to (11-20))", "twins by 180° about the boundary's normal"]}, "boundary_energy_J_m2": {"r²SCAN": 2.316, "PBEsol": 2.301, "RPBE": 1.953}, "work_of_separation_J_m2": {"r²SCAN": 3.61, "PBEsol": 3.82, "RPBE": 2.62}, "agreement": "The methods agree on the sign of the boundary's energy, and span 16% of r²SCAN's value. The methods agree on the sign of the work of separation, and span 33% of r²SCAN's value.", "r²SCAN_plain_faces": {"about": "r²SCAN relaxed the perfect crystal's slab, 14 Å thick or more and in its smallest repeat, at the flat cut on this plane that the potential found weakest. Where the grains' planes differ, it's the mean of their two slabs. They weren't rebuilt, and here lie well above the faces that the boundary's own cut leaves. The work to those faces is the work of that cleaving less the boundary's energy.", "work_of_cleaving_the_perfect_crystal_J_m2": 6.55, "work_of_separation_to_those_faces_J_m2": 4.24}, "r²SCAN_form": {"about": "A bond joins unlike atoms within 2.78 Å, so any between like atoms go uncounted. An atom is disturbed if its nearest shells, of twelve or more atoms, lie, as a root mean square, over a tenth of the shortest bond from their places in either grain. A hole's radius is the distance from its middle to the nearest nucleus. Counts are for one boundary.", "excess_volume_A3_per_A2": 0.27, "repeat_in_coincidence_cells": 1, "repeat's_area_A2": 38.8, "the_boundary's_plane_is": "no mirror or glide plane", "disturbed_atoms_per_nm2": 61.8, "net_bonds_missing_per_nm2": 15.5, "bonds_cut_in_separation_per_nm2": 24.5, "shortest_distances_A": {"bicrystal": {"N–N": 2.6, "N–Ta": 2.01, "Ta–Ta": 2.76}, "bulk": {"N–N": 2.88, "N–Ta": 2.23, "Ta–Ta": 2.88}}, "roomiest_hole's_radius_A": {"bicrystal": 2.15, "bulk": 1.84}}, "r²SCAN_sites": {"about": "The 12 most disturbed of the boundary's unlike sites, and then the bulk's.", "columns": ["element", "height_over_the_boundary_A", "in_each_repeat", "bonds", "shortest_bond_A", "mean_bond_A", "voronoi_volume_A3", "bader_charge_e"], "rows": [["Ta", 1.83, 1, 3, 2.01, 2.05, 14.3, 1.4], ["N", 0.42, 1, 5, 2.08, 2.18, 11.9, -1.67], ["Ta", -0.04, 1, 4, 2.09, 2.17, 13.1, 1.12], ["N", -1.63, 1, 5, 2.13, 2.23, 11.7, -1.61], ["N", -0.73, 1, 6, 2.12, 2.22, 10.5, -1.65], ["Ta", -1.11, 1, 6, 2.03, 2.16, 10.0, 1.89], ["N", 0.66, 1, 5, 2.03, 2.1, 9.8, -1.64], ["Ta", -2.4, 1, 5, 2.12, 2.18, 10.8, 1.31], ["Ta", -2.49, 1, 6, 2.22, 2.3, 12.0, 1.62], ["N", -0.34, 1, 5, 2.14, 2.23, 12.4, -1.62], ["Ta", -1.56, 1, 5, 2.23, 2.26, 13.2, 1.42], ["N", 1.46, 1, 5, 2.01, 2.09, 10.5, -1.71], ["Ta", "bulk", null, 6, 2.23, 2.23, 10.8, 1.66], ["N", "bulk", null, 6, 2.23, 2.23, 10.8, -1.66]]}, "r²SCAN_other_forms": [{"repeat_in_coincidence_cells": 1, "boundary_energy_J_m2": 2.542, "excess_volume_A3_per_A2": 0.2}, {"repeat_in_coincidence_cells": 1, "boundary_energy_J_m2": 2.735, "excess_volume_A3_per_A2": 0.38}], "r²SCAN_structure": {"about": "The relaxed bicrystal, in Cartesian Å. One boundary lies at z = 12.48, and the other at about 0.", "cell": [[2.885, 0.0, 0.0], [0.0, 13.457, 0.0], [0.0, 0.0, 24.958]], "atoms": ["Ta 2.16 4.47 0.24", "N 0.72 11.01 0.42", "N 0.72 0.14 0.66", "Ta 2.16 1.67 0.71", "Ta 2.16 12.25 1.43", "N 0.72 7.51 1.46", "Ta 0.72 9.48 1.83", "N 0.72 4.82 1.98", "N 0.72 1.99 2.48", "Ta 2.16 6.43 2.58", "Ta 2.16 3.56 3.05", "N 0.72 12.54 3.15", "Ta 2.16 0.70 3.64", "N 0.72 9.75 3.86", "N 0.72 6.82 4.22", "Ta 2.16 11.28 4.26", "N 0.72 3.89 4.72", "Ta 2.16 8.45 4.77", "Ta 2.16 5.51 5.28", "N 0.72 1.01 5.31", "Ta 2.16 2.61 5.83", "N 0.72 11.60 5.96", "N 0.72 8.75 6.47", "Ta 2.16 13.20 6.47", "N 0.72 5.84 6.92", "Ta 2.16 10.34 7.11", "N 0.72 2.94 7.48", "Ta 2.16 7.46 7.50", "Ta 2.16 4.52 7.99", "N 0.72 0.08 8.14", "Ta 2.16 1.70 8.62", "N 0.72 10.66 8.89", "N 0.72 7.79 9.20", "Ta 2.16 12.31 9.36", "N 0.72 4.82 9.60", "Ta 2.16 9.29 9.99", "Ta 2.16 6.40 10.08", "N 0.72 2.12 10.30", "N 0.72 12.78 10.85", "Ta 2.16 3.70 10.91", "Ta 2.16 0.87 11.37", "N 2.16 7.71 11.75", "N 2.16 10.46 12.14", "Ta 0.72 6.14 12.44", "Ta 0.72 8.99 12.72", "N 2.16 2.45 12.90", "N 2.16 13.32 13.14", "Ta 0.72 11.79 13.18", "Ta 0.72 1.21 13.91", "N 2.16 5.95 13.94", "Ta 2.16 3.97 14.31", "N 2.16 8.64 14.46", "N 2.16 11.46 14.96", "Ta 0.72 7.03 15.05", "Ta 0.72 9.90 15.53", "N 2.16 0.92 15.63", "Ta 0.72 12.75 16.11", "N 2.16 3.71 16.34", "N 2.16 6.64 16.70", "Ta 0.72 2.18 16.73", "N 2.16 9.56 17.20", "Ta 0.72 5.01 17.25", "Ta 0.72 7.95 17.76", "N 2.16 12.44 17.79", "Ta 0.72 10.85 18.31", "N 2.16 1.85 18.44", "N 2.16 4.70 18.95", "Ta 0.72 0.26 18.95", "N 2.16 7.62 19.40", "Ta 0.72 3.12 19.59", "N 2.16 10.52 19.96", "Ta 0.72 6.00 19.98", "Ta 0.72 8.93 20.46", "N 2.16 13.37 20.62", "Ta 0.72 11.75 21.10", "N 2.16 2.80 21.37", "N 2.16 5.66 21.67", "Ta 0.72 1.15 21.84", "N 2.16 8.63 22.08", "Ta 0.72 4.17 22.47", "Ta 0.72 7.06 22.56", "N 2.16 11.34 22.78", "N 2.16 0.68 23.33", "Ta 0.72 9.76 23.39", "Ta 0.72 12.59 23.85", "N 0.72 5.75 24.23", "N 0.72 3.00 24.62", "Ta 2.16 7.32 24.92"]}, "notes_on_the_results": {"doubts": ["Few or none of the search's random starts led straight to this form, so a lower one may well exist.", "In r²SCAN and RPBE the cleaved cell is spin-polarised."]}, "run_times": ["search for the boundary's low forms, on the learned potential NEP89 (in LAMMPS) and the learned potential PET-MAD, 4 runs: 913 to 1,214 s each on 16 vCPUs (AMD EPYC, Intel Xeon).", "r²SCAN relaxation of the bulk, in our DFT code (2 atoms): 33 s on 16 vCPUs (AMD EPYC).", "r²SCAN relaxation of one form of the boundary, with single points of it and of the perfect crystal, in our DFT code, 3 runs (84 to 88 atoms): 465 to 816 s each on 16 vCPUs (AMD EPYC).", "r²SCAN single points of the bicrystal and the perfect crystal, in our DFT code, in which at least one calculation stopped for want of memory, 2 runs: 1,141 to 2,789 s each on 16 vCPUs (AMD EPYC, Intel Xeon).", "r²SCAN single points of the bicrystal and the perfect crystal, in our DFT code, 2 runs (84 to 88 atoms): 696 to 981 s each on 32 vCPUs (AMD EPYC).", "search for the weakest cut, on the learned potential PET-MAD, 2 runs (88 to 176 atoms): 80 to 139 s each on 16 vCPUs (AMD EPYC, Intel Xeon).", "r²SCAN relaxation and single point of the cleaved cell, in our DFT code, 2 runs (88 atoms): 2,945 to 3,656 s each on 32 vCPUs (AMD EPYC).", "search for the weakest cut, by annealing on broken bonds and then on the learned potential PET-MAD, 2 runs (88 to 176 atoms): 200 to 490 s each on 16 vCPUs (AMD EPYC, Intel Xeon).", "r²SCAN relaxation and single point of the cleaved cell, in our DFT code (176 atoms): 461 s on one H100.", "PBEsol relaxation of the bulk, in our DFT code (2 atoms): 27 s on 16 vCPUs (AMD EPYC).", "PBEsol single points of the bicrystal and the perfect crystal, in our DFT code (88 atoms): 1,453 s on 16 vCPUs (Intel Xeon).", "PBEsol single point of the cleaved cell, in our DFT code (176 atoms): 106 s on one H100.", "RPBE relaxation of the bulk, in our DFT code (2 atoms): 26 s on 16 vCPUs (AMD EPYC).", "RPBE single points of the bicrystal and the perfect crystal, in our DFT code (88 atoms): 1,972 s on 16 vCPUs (Intel Xeon).", "RPBE single point of the cleaved cell, in our DFT code (176 atoms): 135 s on one H100.", "r²SCAN single points of the bicrystal and the perfect crystal, in our DFT code (88 atoms): 71 s on one H100.", "search for the perfect crystal's weakest flat cut, on the learned potential PET-MAD (52 atoms): 38 s on 8 vCPUs (AMD EPYC).", "r²SCAN relaxation and single point of the cleaved cell, in our DFT code (52 atoms): 2,929 s on 16 vCPUs (AMD EPYC)."]}